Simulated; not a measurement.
{"material": "amorphous Si₄₄Sr₄₄Al₁₂ oxide", "family": "silicate, aluminate and oxynitride glasses", "design": {"Al": 12, "Mg": 0, "Sr": 44, "La": 0, "Y": 0, "Sc": 0, "Ta": 0, "Ti": 0, "nitrogen": 0}, "nominal_atomic_percent": {"Si": 17.6, "Sr": 17.6, "Al": 4.8, "O": 60.0}, "method": "One small cell of this glass, which a learned potential quenched from the melt. r²SCAN in the DFT code relaxed the atoms without spin, in a cell whose volume the potential had set, and HSE06 was run on the result. A gap lies between a cell's highest filled and lowest empty levels at Γ, so tail and defect states count. The formation energy is from the elements' crystals and O₂ and N₂ molecules, with no correction. The quench is many orders of magnitude faster than any real melt's, and the glass has no hydrogen or pores, so a deposited film may be denser or lighter. This composition may crystallise or unmix when it is really melted.", "check_against_measurements": "None of these values has been checked against measurements.", "atoms_in_the_cell": {"Al": 4, "O": 48, "Si": 14, "Sr": 14}, "shows_crystalline_order": false, "formation_energy_ev_per_atom": -3.15, "r2scan_gap_ev": 4.118, "hse06_gap_ev": 5.163, "relaxation": {"converged": true, "steps": 11, "energy_change_ev": -0.137, "largest_force_left_ev_per_angstrom": 0.03}, "structure_from_the_learned_potential": {"cubic_cell_side_angstrom": 10.651, "positions_angstrom": {"Al": [[7.507, 7.07, 6.06], [3.421, 5.581, 7.793], [8.693, 5.581, 3.12], [3.276, 8.33, 1.82]], "O": [[0.887, 6.027, 0.417], [4.073, 9.768, 5.713], [2.544, 4.375, 8.668], [8.555, 10.462, 3.166], [2.681, 7.178, 7.515], [7.503, 7.798, 7.765], [6.769, 10.344, 7.548], [3.241, 2.354, 0.47], [7.829, 2.144, 6.951], [6.498, 9.912, 1.582], [5.213, 5.34, 3.849], [4.702, 7.626, 2.667], [1.713, 0.207, 0.008], [0.502, 2.486, 0.291], [7.998, 4.35, 2.047], [5.928, 5.785, 1.268], [5.587, 7.353, 5.572], [3.365, 9.981, 2.341], [3.08, 8.397, 0.092], [0.781, 8.403, 6.282], [10.042, 1.934, 5.384], [6.793, 5.326, 6.12], [1.441, 10.112, 4.191], [9.411, 4.391, 4.199], [1.928, 4.915, 2.572], [10.344, 2.097, 8.011], [9.101, 6.539, 5.442], [5.544, 1.278, 5.822], [9.104, 9.369, 0.769], [1.596, 1.413, 2.417], [3.995, 5.154, 6.103], [0.918, 5.3, 5.554], [10.123, 6.476, 2.561], [3.874, 10.358, 9.218], [1.474, 9.181, 8.726], [5.673, 1.989, 8.391], [8.062, 5.253, 10.223], [1.862, 7.528, 2.526], [7.947, 8.888, 5.631], [9.429, 4.213, 6.829], [6.087, 3.546, 0.143], [2.842, 1.493, 6.42], [0.132, 6.82, 8.436], [8.174, 1.179, 0.888], [4.843, 5.924, 8.728], [9.359, 9.88, 7.851], [7.324, 6.795, 3.271], [3.601, 1.185, 4.052]], "Si": [[1.038, 6.148, 2.016], [5.374, 5.718, 5.448], [7.08, 4.658, 0.73], [5.81, 6.426, 2.748], [2.579, 9.669, 9.868], [8.073, 10.333, 1.595], [1.153, 7.812, 7.737], [1.802, 1.709, 0.792], [3.985, 0.716, 5.6], [9.441, 2.539, 6.738], [6.46, 1.278, 7.199], [8.028, 9.288, 7.235], [2.453, 0.27, 3.265], [9.981, 5.151, 5.549]], "Sr": [[2.728, 7.737, 4.989], [9.871, 0.564, 9.856], [2.37, 3.688, 4.566], [9.47, 2.221, 2.9], [9.999, 8.627, 4.036], [6.701, 4.367, 8.373], [9.417, 7.298, 10.318], [3.603, 4.89, 0.283], [4.957, 8.377, 8.045], [6.133, 9.533, 3.97], [5.628, 1.174, 0.258], [0.199, 4.417, 9.22], [0.727, 0.152, 6.515], [3.241, 2.101, 8.626]]}}, "structure_relaxed_by_dft": {"cubic_cell_side_angstrom": 10.651, "positions_angstrom": {"Al": [[7.423, 7.117, 6.004], [3.432, 5.568, 7.749], [8.711, 5.578, 3.069], [3.279, 8.26, 1.833]], "O": [[1.097, 5.841, 0.483], [3.99, 9.727, 5.761], [2.574, 4.325, 8.587], [8.55, 10.567, 3.204], [2.681, 7.166, 7.544], [7.403, 7.821, 7.707], [6.744, 10.374, 7.535], [3.278, 2.356, 0.481], [7.887, 2.023, 6.65], [6.522, 10.024, 1.6], [5.234, 5.378, 3.765], [4.799, 7.658, 2.556], [1.753, 0.216, 0.001], [0.537, 2.486, 0.279], [8.039, 4.34, 2.001], [5.989, 5.793, 1.21], [5.545, 7.384, 5.493], [3.295, 9.868, 2.46], [3.047, 8.393, 0.119], [0.764, 8.394, 6.334], [10.297, 2.124, 5.385], [6.732, 5.359, 6.057], [1.311, 10.102, 4.222], [9.366, 4.471, 4.242], [1.602, 4.666, 2.817], [10.224, 2.105, 8.025], [9.066, 6.625, 5.531], [5.482, 1.232, 5.787], [9.118, 9.379, 0.866], [1.575, 1.34, 2.387], [3.943, 5.204, 6.026], [0.816, 5.358, 5.725], [10.126, 6.481, 2.471], [3.928, 10.348, 9.243], [1.507, 9.199, 8.735], [5.817, 2.091, 8.291], [8.146, 5.304, 10.214], [1.989, 7.296, 2.571], [7.884, 8.939, 5.59], [9.318, 4.235, 6.86], [6.169, 3.577, 0.048], [2.82, 1.447, 6.513], [0.161, 6.84, 8.539], [8.242, 1.212, 0.885], [4.854, 5.895, 8.684], [9.309, 9.87, 7.828], [7.38, 6.818, 3.216], [3.486, 1.141, 4.104]], "Si": [[1.055, 5.976, 2.089], [5.328, 5.748, 5.365], [7.149, 4.676, 0.676], [5.87, 6.452, 2.684], [2.612, 9.678, 9.88], [8.104, 10.399, 1.636], [1.159, 7.807, 7.784], [1.833, 1.715, 0.793], [3.918, 0.67, 5.634], [9.46, 2.575, 6.685], [6.499, 1.292, 7.088], [7.982, 9.292, 7.206], [2.365, 0.215, 3.3], [9.887, 5.218, 5.614]], "Sr": [[2.64, 7.701, 5.033], [9.897, 0.531, 9.876], [2.064, 3.548, 4.833], [9.555, 2.302, 2.847], [9.892, 8.663, 4.015], [6.812, 4.463, 8.322], [9.606, 7.285, 10.538], [3.665, 4.902, 0.185], [4.935, 8.388, 8.007], [6.065, 9.6, 3.933], [5.748, 1.206, 0.217], [0.231, 4.396, 9.216], [0.684, 0.133, 6.571], [3.411, 2.103, 8.649]]}}, "run_times": ["a learned potential's quench at 7 K/ps in LAMMPS, 4 melts to a run, 4 runs (400 atoms): 3,091 to 3,201 s each on 4 vCPUs (AMD EPYC).", "a learned potential's quench of 6 small cells in LAMMPS (80 atoms): 279 s on 4 vCPUs (AMD EPYC).", "r²SCAN relaxation, 6 runs (80 atoms): 18 to 82 s each on 16 vCPUs (AMD EPYC).", "r²SCAN single point, 6 runs (80 atoms): 7 to 15 s each on 16 vCPUs (AMD EPYC, Intel Xeon).", "HSE06 single point, 6 runs (80 atoms): 14 to 30 s each on 16 vCPUs (AMD EPYC, Intel Xeon)."]}